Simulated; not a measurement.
{"property": "the segregation of a surface solute to a step, and its effect on the step's energy", "crystal": "fcc Cu", "terrace": "(100)", "step": "the step along [011]", "guest": "Ge", "series": ["Solutes at the step along [011] on Cu(100), by the guest", "Ge as a solute at steps, by the surface and its step"], "method": "Plane-wave PAW DFT in VASP 6.6.1, in r²SCAN+rVV10, PBEsol and RPBE, with the datasets Cu and Ge_d (made for PBE), a cutoff of 400 eV and 0.3 eV of first-order Methfessel–Paxton smearing, from which the energies are extrapolated to none. In rVV10, b is 11.95. PBEsol relaxed the atoms, keeping their symmetry, until no force passed 0.020 eV/Å, with rough real-space projectors and 12 k-points in the whole zone. Each method's energy is a single point on that structure, stretched to the method's own bulk lattice, on 39 k-points in PBEsol and as dense a mesh in the others. The runs have no spin. There is no spin–orbit, zero-point or thermal term. No reconstruction was tried, though some real faces and edges have one. The slab is a (9 -1 1) vicinal face of 81 atoms, about 6 layers thick with its lowest 39 atoms held, whose terraces are 11.4 Å wide. It has one guest in each 7.6 Å along the steps. The k-mesh is about 1.4 times as dense each way as our usual one. All sites share that cell and k-mesh, and the single points have a dipole correction.", "definitions": "The guest took the place of one Cu atom in the top layer: in the terrace's middle, in the step's edge, or in its foot, which is the lower terrace's first bare row. It was also added against the step, where the next row would begin, and in each sort of hollow in the terrace's middle. Those slabs have one more Cu atom, which is counted at the bulk metal's energy, as if it came from a kink. Deeper sites, kinks and pairs of guests weren't tried, and any of them may lie lower. The binding is the lowest energy in the terrace's middle less the lowest at the step, so a positive one means that the guest gathers at steps. The ratio of occupancies is the Boltzmann factor of that alone, for dilute guests in equilibrium. The change in the step's energy is for moving one guest from the terraces to each 7.6 Å of step. Distances are PBEsol's, with the edge and the terrace's plane taken at the unrelaxed sites, and neighbours' coordinates are along the step, across it towards the lower terrace, and up from the terrace. A change in the work function is from the clean slab's, is converged only to about 0.04 eV, and is left out where a run's density hadn't settled enough for that.", "known_errors": "This method missed our check against 30 observations of whether a guest gathers at steps, which asked it to beat always guessing steps. The sign of r²SCAN+rVV10's binding was right in 27 of the 29 that it was run on, and PBEsol's and RPBE's in 28 of 30, exactly as many as by that guess. Every wrong sign was that of a binding within about 0.06 eV of zero, and r²SCAN+rVV10's for Fe in Pt compared unlike magnetic states. The test is weak: only two of the observed guests stay on terraces, several were seen as rows and not as single atoms, and it doesn't test the binding's size. Those counts are for our usual k-mesh. On a denser one, r²SCAN+rVV10's binding of S on Cu(100) goes from just under zero to 0.02 eV, which makes that sign wrong too. The cell's size is the largest numerical error that we found. In PBEsol tests of guests on Cu, Mo and Ru, terraces about 1.5 times as wide moved the binding by 0.01 to 0.12 eV, which is 5 to 40% of those over 0.1 eV. From five to seven layers, that of Cu in Mo ranged from 0.30 to 0.35 eV. From five to eight, that of In in Cu fell from 0.13 to 0.09 eV, though on a denser k-mesh only from 0.11 to 0.10. Denser meshes moved four guests' bindings by at most 0.02 eV (17%), but that of S on a thinner slab of Cu(100) from 0.03 to 0.06 eV. For 40 guests on Cu and Ag that we chose for their sensitivity to the mesh, one 1.4 times as dense each way as our usual one moved the bindings by a median of 0.03 eV and by at most 0.05 eV, and those over 0.1 eV by 4 to 30%. On Al, a mesh 1.7 times as dense each way as our usual one moved them by up to 0.05 eV, which took that of Ag from 0.25 to 0.20 eV (20%). Relaxing in each method moved those of In and O on Cu, which have no spin, by under 0.01 eV (5%). In r²SCAN+rVV10 it lowered that of Mo in Cu, whose moment differs between methods, by 0.03 eV (19%). Randomly moved starts found no lower site in four cases.", "binding_to_the_step_eV": {"r²SCAN+rVV10": 0.23, "PBEsol": 0.2, "RPBE": 0.19}, "agreement": "The methods agree on its sign, and their range is 18% of their mean.", "energies_relative_to_that_in_the_terrace_eV": {"in the edge": {"r²SCAN+rVV10": -0.23, "PBEsol": -0.2, "RPBE": -0.19}, "in the foot": {"r²SCAN+rVV10": 0.2, "PBEsol": 0.17, "RPBE": 0.14}, "added against the step": {"r²SCAN+rVV10": 0.06, "PBEsol": 0.08, "RPBE": 0.02}, "added on the terrace": {"r²SCAN+rVV10": 0.39, "PBEsol": 0.42, "RPBE": 0.28}}, "lowest_at_the_step": {"r²SCAN+rVV10": "in the edge", "PBEsol": "in the edge", "RPBE": "in the edge"}, "check_of_the_k_mesh": "On the relaxations' mesh, which is about 2.1 times as coarse each way, PBEsol's binding changes by +33 meV (16%), and its energies relative to the terrace by up to 67 meV.", "log10_of_the_ratio_of_the_best_step_site's_occupancy_to_the_best_terrace_site's": {"25 °C": {"r²SCAN+rVV10": 3.8, "PBEsol": 3.4, "RPBE": 3.2}, "200 °C": {"r²SCAN+rVV10": 2.4, "PBEsol": 2.2, "RPBE": 2.0}, "400 °C": {"r²SCAN+rVV10": 1.7, "PBEsol": 1.5, "RPBE": 1.4}}, "change_in_the_step's_energy_at_this_coverage_meV_per_ang": {"r²SCAN+rVV10": -30, "PBEsol": -27, "RPBE": -24}, "clean_step_energy_from_thicker_slabs_meV_per_ang": {"r²SCAN+rVV10": 71, "PBEsol": 65, "RPBE": 46}, "sites": [{"site": 1, "place": "in the terrace", "nearest_atoms": "4 Cu of the terrace at 2.48 to 2.53 Å and 4 Cu beneath the surface at 2.63 to 2.64 Å", "above_the_terrace's_plane_ang": 0.15, "energy_relative_to_that_in_the_terrace_eV": {"r²SCAN+rVV10": 0.0, "PBEsol": 0.0, "RPBE": 0.0}, "neighbours_from_the_guest_ang": ["Cu 0.00 2.47 -0.18", "Cu 0.00 -2.50 -0.15", "Cu 2.52 0.00 -0.16", "Cu -2.52 0.00 -0.16", "Cu -1.26 -1.27 -1.93", "Cu 1.26 -1.27 -1.93", "Cu -1.26 1.24 -1.95", "Cu 1.26 1.24 -1.95"]}, {"site": 2, "place": "in the edge", "nearest_atoms": "2 Cu of the foot at 2.50 Å, 2 Cu of the edge at 2.51 Å, 1 Cu of the terrace at 2.51 Å and 2 Cu beneath the surface at 2.56 Å", "beyond_the_edge_ang": 0.0, "above_the_edge_ang": 0.0, "energy_relative_to_that_in_the_terrace_eV": {"r²SCAN+rVV10": -0.23, "PBEsol": -0.2, "RPBE": -0.19}, "neighbours_from_the_guest_ang": ["Cu -1.26 1.32 -1.71", "Cu 1.26 1.32 -1.71", "Cu 0.00 -2.51 -0.05", "Cu 2.51 -0.08 -0.07", "Cu -2.51 -0.08 -0.07", "Cu -1.26 -1.27 -1.82", "Cu 1.26 -1.27 -1.82"]}, {"site": 3, "place": "in the foot", "nearest_atoms": "1 Cu of the terrace at 2.43 Å, 2 Cu of the edge at 2.45 Å, 2 Cu of the foot at 2.55 Å and 5 Cu beneath the surface at 2.62 to 2.77 Å", "beyond_the_edge_ang": 1.44, "above_the_edge_ang": -1.51, "energy_relative_to_that_in_the_terrace_eV": {"r²SCAN+rVV10": 0.2, "PBEsol": 0.17, "RPBE": 0.14}, "neighbours_from_the_guest_ang": ["Cu 0.00 2.41 -0.28", "Cu 1.27 -1.54 1.43", "Cu -1.27 -1.54 1.43", "Cu 2.54 -0.13 -0.19", "Cu -2.54 -0.13 -0.19", "Cu -1.26 1.07 -2.03", "Cu 1.26 1.07 -2.03", "Cu 0.00 -2.75 -0.29", "Cu 1.25 -1.42 -2.02", "Cu -1.25 -1.42 -2.02"]}, {"site": 4, "place": "added against the step", "nearest_atoms": "2 Cu of the foot at 2.43 Å, 2 Cu of the terrace at 2.45 Å and 1 Cu of the edge at 2.47 Å", "beyond_the_edge_ang": 2.47, "above_the_edge_ang": -0.12, "energy_relative_to_that_in_the_terrace_eV": {"r²SCAN+rVV10": 0.06, "PBEsol": 0.08, "RPBE": 0.02}, "change_in_the_work_function_eV": {"PBEsol": 0.01}, "neighbours_from_the_guest_ang": ["Cu -1.33 -1.20 -1.65", "Cu 1.33 -1.20 -1.65", "Cu -1.28 1.35 -1.60", "Cu 1.28 1.35 -1.60", "Cu 0.00 -2.46 0.05"]}, {"site": 5, "place": "added on the terrace", "nearest_atoms": "4 Cu of the terrace at 2.38 Å", "above_the_terrace's_plane_ang": 1.52, "energy_relative_to_that_in_the_terrace_eV": {"r²SCAN+rVV10": 0.39, "PBEsol": 0.42, "RPBE": 0.28}, "neighbours_from_the_guest_ang": ["Cu 1.31 1.28 -1.52", "Cu -1.31 1.28 -1.52", "Cu 1.31 -1.31 -1.50", "Cu -1.31 -1.31 -1.50", "Cu 0.00 -0.03 -3.29"]}], "clean_slab_in_PBEsol": {"work_function_eV": 4.59, "atom_of_the_terrace": {"neighbours_within_3.0_ang": 8, "filled_d_states'_centre_relative_to_the_Fermi_level_eV": -2.44}, "atom_of_the_foot": {"neighbours_within_3.0_ang": 10, "filled_d_states'_centre_relative_to_the_Fermi_level_eV": -2.66}, "atom_of_the_edge": {"neighbours_within_3.0_ang": 7, "filled_d_states'_centre_relative_to_the_Fermi_level_eV": -2.41}}, "bulk_lattices_ang": {"r²SCAN+rVV10": {"a": 3.571}, "PBEsol": {"a": 3.57}, "RPBE": {"a": 3.677}}, "run_times": ["r²SCAN+rVV10 fit of a bulk lattice, in VASP (1 atoms): 269 s on 16 vCPUs (AMD EPYC).", "PBEsol fit of a bulk lattice, in VASP (1 atoms): 50 s on 16 vCPUs (AMD EPYC).", "RPBE fit of a bulk lattice, in VASP (1 atoms): 55 s on 16 vCPUs (AMD EPYC).", "PBEsol relaxation of a slab, in VASP (27 atoms): 529 s on 16 vCPUs (AMD EPYC).", "PBEsol relaxation of a slab, in VASP, 5 runs (81 to 82 atoms): 1,149 to 1,424 s each on 32 vCPUs (AMD EPYC, Intel Xeon).", "PBEsol single point of a slab, in VASP, 7 runs (81 to 82 atoms): 865 to 1,599 s each on 32 vCPUs (AMD EPYC, Intel Xeon).", "r²SCAN+rVV10 single point of a slab, in VASP, 5 runs (81 to 82 atoms): 1,640 to 3,231 s each on 32 vCPUs (AMD EPYC, Intel Xeon).", "RPBE single point of a slab, in VASP, 5 runs (81 to 82 atoms): 1,063 to 1,803 s each on 32 vCPUs (AMD EPYC, Intel Xeon)."]}